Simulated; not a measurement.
{"film": "amorphous InGaZnO₄ (cooled at 270 K/ps)", "defect": "one F in place of an O", "series": "F atoms in place of O in amorphous InGaZnO₄ (cooled at 270 K/ps), from site to site", "method": "Plane-wave PAW DFT in our DFT code, at the one k-point (¼, ¼, ¼) and at the film's own fixed lattice. r²SCAN found the structures, with the middle of a smooth cutoff at 330 eV in the searches and then at 540 eV. HSE06, DD-PBE0 and HISS are single points at those structures, at 510 eV. DD-PBE0 has 1/ε∞ = 0.279 of exact exchange, by the film's calculated ε∞, and HISS is a double range-separated hybrid. An even number of electrons was relaxed without spin, and then tested for a lower magnetic state in r²SCAN, but not in the hybrids. \"HSE06, relaxed\" is no single point, but has each structure converged again in HSE06. At each charge DFT relaxed starting structures about the site. Where a first round of those gave a form of the wanted sort, with an even number of electrons, a learned potential proposed more. The lowest form of that sort was taken, which needn't be the lowest in the cell. Where hops were searched, it then settled, step by step, into any lower minimum that it reaches with its charge kept, either over less than 0.2 eV or, if that minimum is no hop away, by a way no higher than its lowest hop. The film wasn't annealed about it. At +1 it's the ion F⁻ at the chosen O's site, or within 2.5 Å of it. At −1, r²SCAN searched for a form that traps two further electrons on metals, of which one lies within 4.2 Å of that site or of the ion. Where there is none, or the level (+1/−1) lies over the conduction edge, it's a shallow donor as far as this search shows, and any such trap is at most metastable. Its starts had the ion at or beside its site, so that form and level are for an ion that has had no time to diffuse away. Parting into a neutral vacancy and a distant ion is often lower, and is estimated apart, where both were calculated. That adds the vacancy's formation energy to that of the added ion that is its cell's lowest in r²SCAN, with no interaction or barrier. Charge 0 wasn't searched, since all three traps of one electron that we tested gave it to the band in a larger cell. A hop moves the defect by over 1.5 Å, or changes which anions are bonded to each other. It keeps its charge all the way, and in r²SCAN has a barrier back of at least 0.15 eV. Ways on which the charge leaves for a band weren't aimed at, and don't count. A move of under 2.5 Å counts only if the ion both loses a metal and gains one. Changing places with an O was hardly searched. A hop may only cross the void that it's in, and leaving that can take several times as much, so the lowest doesn't show how mobile it is. Its hops were aimed at places between the film's atoms. Most leave its own site vacant, though an O may move in. Those by way of a second vacancy, which may be far lower, weren't searched. A hop's barrier is r²SCAN's highest saddle over the start, with no zero-point energy or correction for images. Where it has several, those within 0.1 eV of that one were tested too, and some lower ones, as where its prefactor is large. Its rate adds the waiting time over any of them that lengthens the wait by a quarter or more in some method. An untested one may still be the slowest. A rate is along that one way, and counts no time in any minimum but the start. A hop's end may fall further. A single hop may be undone, so these aren't the activation energies of diffusion. Climbing-image nudged elastic bands (NEBs) ran towards the likeliest neighbouring minima. A saddle was sought at each hump, and any that converged was relaxed down both sides, until saddles, or NEBs with no hump, joined the two ends, or a few rounds had run. The lowest hops found are given, with each sort of end in turn. Rates are from harmonic transition-state theory with quantum modes and no thermal expansion, times Skodje and Truhlar's tunnelling factor for a parabolic barrier. A prefactor is one saddle's rate divided by exp(−barrier/kT), so it includes the zero-point energy, which the barrier leaves out. Every method's rate has r²SCAN's prefactor, in which any other mode within 15 cm⁻¹ of zero counts as 15. The modes are the whole cell's, at the lower cutoff. Structures and charges are r²SCAN's. A way that was still unjoined after a few rounds of NEBs was dropped, unless those put it under every joined hop, in which case more were run. In, Ga and Zn count as bonded to O, F or N within 2.65, 2.35 and 2.5 Å, and to Cl within 0.35 more. Two anions are bonded within 2.1 Å, or 2.3 with Cl. A metal's count of O leaves out an added O₂. Its bond to O is broken or made if it passes that length by 0.15 Å on both sides.", "film's_making": "The film is modelled by 8 cubic, periodic and stoichiometric cells of 168 atoms, with no surface and no hydrogen of their own. A learned potential cooled each from a melt, at 270 K/ps from 1,900 to 700 K, at no pressure. r²SCAN relaxed the cells to zero pressure, though a cube keeps a shear stress of about 1 GPa, and aged them: it put a vacancy (neutral, and +2) or a proton at each O, or a hydride beside each metal atom, relaxed, undid that and relaxed again, and kept any form that was over 0.04 eV lower with no O–O or metal–metal bond. A wider search can still find lower ones. A sputtered or ALD film isn't made so, and its structure may differ.", "known_errors": "At 14 sites of seven such defects in two compositions, r²SCAN's search was repeated with about twice the starts and paths. Two, of F and Cl in an O's place, found lower starts and hadn't ended. Of the others' 14 lowest barriers, eight stayed within 0.05 eV, and six fell, by 3 to 23%, so a lower hop is often missed. Converged again in cells four times as large, in r²SCAN at the lower cutoff, 13 barriers moved by 0.06 eV (root mean square; 4% of their mean), and one of them by about 20%. Another, which moves 26 atoms, didn't converge there. At the same structures, 94 r²SCAN barriers, none of them O₂'s, differed in VASP by 0.05 eV (root mean square; 4% of their mean), and the oxide ion's by 9%. Against the RPA at the same structures, 131 barriers of F, Cl, N₂ and the oxide ion differed by 8% in r²SCAN, 4% in HSE06, 5% in DD-PBE0 and 14% in HISS (root mean squares, over their mean of 1.3 eV). These defects' prefactors weren't tested, and nor was the harmonic approximation.", "lab_check": "We know of no measured barrier or rate that is surely this defect's, so these values are unchecked.", "cell": {"atoms": "In24 Ga24 Zn24 O96", "side_Å": 12.9, "film's_density_g/cm³": 5.75}, "site": "cell 7, site 73 (In2Ga2), an O that was chosen at random, apart from its cell's others", "charges": [{"charge": "+1", "start": {"it_is": "a fluoride ion", "its_anions": [{"atom": "F", "its_metals_(and_how_many_O_each_has)": "Ga at 1.93 Å (4 O), In at 2.14 Å (5 O)", "Bader_charge_e": -0.8}]}, "search": "36 relaxations at neighbouring places, 30 NEBs and 32 saddles, some of which may be the same", "hops": [{"hop": "F moves to another place", "its_move_Å": 3.92, "its_metals": {"kept": "In", "lost": "Ga", "gained": "In2"}, "from_its_site_at_the_start_and_the_end_Å": [0.9, 4.3], "an_O_ends_within_1_Å_of_where_it_was": false, "saddles_on_the_way": 1, "film's_change": {"furthest_move": "F by 3.92 Å", "move_over_0.5_Å": "1 F"}, "saddle": {"its_unstable_mode_moves_most": "F", "its_anions": [{"atom": "F", "its_metals_(and_how_many_O_each_has)": "In at 2.18 Å (5 O), In at 2.25 Å (5 O), In at 2.26 Å (4 O)", "Bader_charge_e": -0.81}], "atoms_within_3.5_Å_of_the_moving_F_xyz": "F 0.00 0.00 0.00; In 0.91 -0.85 1.79; In -1.23 0.17 -1.88; In 0.07 2.25 0.16; O 1.28 1.28 1.64; O 0.54 -1.35 -1.99; O -1.76 1.74 -0.62; Ga -0.46 -2.51 -0.91; O -2.06 -1.56 -1.05; Ga 2.22 -0.85 -1.48; O 0.30 -2.73 0.76; O 2.63 -1.31 0.29; O -0.55 -0.62 3.31", "imaginary_wavenumber_cm⁻¹": 89}, "end": {"it_is": "a fluoride ion", "its_anions": [{"atom": "F", "its_metals_(and_how_many_O_each_has)": "In at 2.11 Å (5 O), In at 2.47 Å (5 O), In at 2.47 Å (4 O)", "Bader_charge_e": -0.8}]}, "end_over_the_start_eV": {"r²SCAN": 1.18, "HSE06": 1.27, "DD-PBE0": 1.29, "HISS": 1.36, "HSE06, relaxed": 1.26}, "barrier_eV": {"r²SCAN": 1.36, "HSE06": 1.48, "DD-PBE0": 1.51, "HISS": 1.61, "HSE06, relaxed": 1.48}, "barrier's_range_across_methods": {"eV": 0.26, "percent_of_their_mean": 17}, "zero-point_change_eV": -0.03, "rates": {"100 °C": {"prefactor_THz": 8.0, "log10_of_the_rate_per_second": {"r²SCAN": -5.4, "HSE06": -7.1, "DD-PBE0": -7.5, "HISS": -8.9, "HSE06, relaxed": -7.1}, "range_in_decades": 3.5}, "250 °C": {"prefactor_THz": 7.4, "log10_of_the_rate_per_second": {"r²SCAN": -0.2, "HSE06": -1.4, "DD-PBE0": -1.7, "HISS": -2.7, "HSE06, relaxed": -1.4}, "range_in_decades": 2.5}, "400 °C": {"prefactor_THz": 7.1, "log10_of_the_rate_per_second": {"r²SCAN": 2.7, "HSE06": 1.7, "DD-PBE0": 1.6, "HISS": 0.8, "HSE06, relaxed": 1.8}, "range_in_decades": 1.9}}}], "barriers_of_the_other_hops_that_were_found,_in_r²SCAN_at_the_lower_cutoff_eV": [1.57, 1.65, 2.19, 2.52, 2.61], "notes": ["While its hops were searched, it settled 0.09 eV under the first search's lowest form, in r²SCAN, and they start from there.", "r²SCAN's search also met a minimum 0.29 eV under the start, with the defect 2.7 Å away and 3 of the atoms moved by over 0.5 Å."]}], "note_on_the_runs": "A run of rough relaxations has up to four, with the time of all and the steps of the longest.", "run_times": ["rough r²SCAN relaxations of a search, in our DFT code, 10 runs (168 atoms): 367 to 2,069 s each on 4 vCPUs (AMD EPYC, Intel Xeon).", "rough r²SCAN bands, with their saddles and descents, in our DFT code, 30 runs (168 atoms): 186 to 5,926 s each on 4 vCPUs (AMD EPYC, Intel Xeon).", "r²SCAN saddle search and single point, in our DFT code (168 atoms): 228 s on 8 vCPUs (AMD EPYC).", "single points in HSE06, DD-PBE0, HISS, with the search for lower states, in our DFT code, 2 runs (168 atoms): 45 to 51 s each on one H100.", "HSE06 saddle search and single point, in our DFT code (168 atoms): 36 s on one H100.", "r²SCAN relaxation and single point, in our DFT code (168 atoms): 256 s on 8 vCPUs (AMD EPYC).", "HSE06 relaxation and single point, in our DFT code (168 atoms): 35 s on one H100.", "the whole cell's rough r²SCAN force constants, by finite differences, in our DFT code, 2 runs (168 atoms): 200 to 226 s each on one H100."]}